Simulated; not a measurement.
{"reaction": "Hf(N(CH3)2)4 + cyclo[NHSiH2NHSiH2] → Hf(cyclo[NSiH2NHSiH2])(N(CH3)2)3 + HN(CH3)2", "site": "cyclo[NHSiH2NHSiH2] stands for a silazane ring of two Si. The surface is silicon nitride.", "what": "Exchange. It breaks Hf–N and H–N, and makes Hf–N and H–N.", "about": "In area-selective deposition, unwanted growth often starts at a few sites or flaws of the surface that should stay bare. This is one first reaction at such a site, of a precursor, a fragment of one, an inhibitor, a co-reactant or a by-product. The second reactant is a small molecule that stands for one site of a surface, and its other groups only cap the bonds that would go on into the solid. It's free in the gas, so it lacks the solid's stiffness, crowding and neighbouring sites, and a cap that bends round and binds can set a value or a trend. Each molecule is taken as a monomer, though some dimerise, as many of Al's do. The entropies and rates are those of two free molecules, so they don't give a chance of sticking to a surface. The reaction was listed by rule, so the same pair may react faster in another way, and its molecules may never have been made. A complex may be held by a cap, and needn't be the lowest. Formulas show which atoms were joined at the start, and no multiple bonds.", "method": {"program": "PySCF 2.15.1, in Gaussian basis sets with density fitting. Elements beyond Kr have scalar-relativistic core potentials, and lighter ones no relativity.", "search": "The learned potential OrbMol-v2 searched each molecule's shapes, conformers and spins. It sought the path from random guesses with the bonds half made, and by drawing the free molecules together, and followed each saddle down on both sides. Isomers of one complex are taken to interconvert freely.", "structures": "The lowest few forms of each molecule and the lowest path's saddles were relaxed in ωB97X-D3(BJ), in def2-TZVP with def2-SVP on C and H. So were that path's intermediates, and the reactants' complex and the deepest one where the potential binds them by over 34 kJ/mol, in one whole spin. That functional also gave the harmonic vibrations (by finite differences), the dipoles, the Mayer bond orders and the Hirshfeld charges, whose free atoms are spherical, spin-restricted Hartree–Fock ones.", "energies": "Single points on those structures in def2-TZVPD, with no counterpoise correction. ωB97M-V is the main method, and each molecule has the spin that is lowest in it. Open shells are unrestricted, and so is a singlet saddle, pair's complex or molecule with a partly filled d shell, where ωB97X-D3(BJ) finds that lower. Those states were tested for stability only in that functional, from which the others start. The d⁰ molecules of Cr, Ru and Os were tested too, unless a doubt says otherwise, but are taken as open shells only where all four functionals prefer that by 8 kJ/mol or more, since exact exchange favours it. Other singlet molecules are restricted and untested. r²SCAN has no exact exchange, and usually puts barriers too low. Spin–orbit coupling is left out, but for the levels of free O, OH and halogen atoms, which are from separate first-order PBE0 runs in our DFT code.", "thermal_terms": "Ideal gases at 1 bar, of rigid rotors with unscaled harmonic vibrations, each in one conformer. The entropy of modes under about 100 cm⁻¹ is damped by Grimme's formula. All the methods share these terms.", "rates": "Transition-state theory from the free reactants over each saddle, with Eckart's tunnelling. That is in series with their meeting, as hard spheres 5 Å across, and with the products' parting, by detailed balance with such a meeting (or for a single product, with its falling apart at kT/h). They're forward rates, in the limit of high pressure, with any complex in a steady state. An error of 10 kJ/mol changes one eightfold at 300 °C. The shared entropies' error can be tenfold too, and isn't in the spread."}, "known_errors": ["Against measurements on small molecules, ωB97M-V missed three of our five marks. Its reaction enthalpies are off by 7 kJ/mol on average (8%) in 27 cases with no transition metal, which passed, and by 20 (24%) in 14 with one, which missed. Its 16 rates of abstraction are off threefold on average, which passed. Its 12 other rates are off twentyfold, and their changes between like cases by 106%, which missed. The worst are its only two of transition metals: Ti(NMe2)4 with NH3 is ten million times too slow, for no known reason, and Fe(CO)4 with H2, which changes spin, 20,000 times too fast. Its 20 activation energies are off by 7 kJ/mol (42%), which missed. In that order CCSD(T), which lacks that Ti case, is off by 6%, 16%, elevenfold, eightfold and 21%. Four more cases have no calculated rate. Nearly all the rates are of silanes and germanes, and none is of Mo, W, Ru, Rh or Ir, nor of an exchange between centres, a silylation, an addition to an oxo or a transfer of O.", "In 47 random cases with a rate, most of them small, a separate search from other random starts gave one over ten times higher in 1 (2%), by 300,000 times, and over ten times lower in 2.", "DFT refines only the potential's lowest saddle for a stage, unless that fails. ", "No site's model was checked against a measurement on a surface. So a small difference between two sites may be chance."], "molecules": {"Hf(N(CH3)2)4": {"spin": "singlet", "reacting_bonds": ["Hf–N 2.05 Å, order 1.04"], "charges_e": ["Hf +0.70"], "dipole_D": 0.01, "symmetry_number": 2}, "cyclo[NHSiH2NHSiH2]": {"spin": "singlet", "reacting_bonds": ["H–N 1.00 Å, order 0.96"], "dipole_D": 0.0, "symmetry_number": 4}, "Hf(cyclo[NSiH2NHSiH2])(N(CH3)2)3": {"spin": "singlet", "reacting_bonds": ["Hf–N 2.07 Å, order 0.97"], "charges_e": ["Hf +0.72"], "dipole_D": 0.73, "symmetry_number": 1}, "HN(CH3)2": {"spin": "singlet", "reacting_bonds": ["H–N 1.01 Å, order 0.98"], "dipole_D": 1.07, "symmetry_number": 1}}, "reaction_enthalpy_at_298_K_kJ_mol": {"ωB97M-V": -33.2, "PW6B95-D3(BJ)": -36.3, "PBE0-D3(BJ)": -34.3, "r²SCAN-D4": -32.8, "range": "3.5 kJ/mol, 10% of their mean size", "signs": "agree"}, "of_which_zero_point_kJ_mol": 5.7, "reaction_entropy_at_298_K_J_mol_K": 8.0, "ωB97M-V_reaction_free_energy_at_1_bar_kJ_mol": {"100 °C": -36.1, "200 °C": -36.7, "300 °C": -37.2, "400 °C": -37.6}, "paths": [{"whole_spin": "singlet", "tries": 224, "path": "The lowest found. A lower one may exist.", "stages": [{"saddle_between": "the reactants' complex and the products' complex, by descents on the potential, whose saddle is like this one", "imaginary_mode_cm-1": "1094i", "enthalpy_over_the_free_reactants_at_298_K_kJ_mol": {"ωB97M-V": -10.2, "PW6B95-D3(BJ)": -7.4, "PBE0-D3(BJ)": -16.7, "r²SCAN-D4": -14.8, "range": "9.3 kJ/mol, 76% of their mean size", "signs": "agree"}, "of_which_zero_point_kJ_mol": 0.1, "entropy_at_298_K_J_mol_K": -196.0, "parting": ["Hf–N 2.23 Å, order 0.63", "H–N 1.21 Å, order 0.49"], "forming": ["Hf–N 2.31 Å, order 0.47", "H–N 1.40 Å, order 0.33"], "other_bonds_between_the_two": ["Hf–H 2.21 Å, order 0.13"], "charge_on_the_first_reactants_atoms_e": 0.11, "structure_Å": "Hf 0.00 0.00 0.00; C 0.06 2.14 2.34; H -0.41 1.25 2.81; H 0.72 2.60 3.10; H -0.75 2.86 2.13; N 0.79 1.74 1.15; C 1.50 2.85 0.54; H 2.21 3.32 1.25; H 0.81 3.64 0.18; H 2.08 2.51 -0.33; C -1.59 2.57 -1.05; H -1.23 3.31 -1.79; H -2.70 2.57 -1.12; H -1.33 2.95 -0.05; N -1.03 1.26 -1.26; C -1.43 0.72 -2.55; H -1.02 -0.30 -2.69; H -2.54 0.64 -2.64; H -1.08 1.34 -3.39; C 2.11 -0.21 -2.13; H 3.10 -0.69 -2.25; H 2.29 0.76 -1.65; H 1.71 -0.01 -3.14; N 1.21 -1.02 -1.33; C 0.93 -2.30 -1.95; H 0.22 -2.88 -1.33; H 1.84 -2.91 -2.07; H 0.47 -2.18 -2.95; C -2.97 -0.86 0.53; H -3.12 0.10 0.02; H -3.51 -1.64 -0.05; H -3.46 -0.80 1.53; N -1.56 -1.15 0.65; C -1.32 -2.43 1.30; H -0.24 -2.66 1.33; H -1.81 -3.26 0.76; H -1.69 -2.45 2.34; N 1.50 -0.61 1.65; H 1.49 0.59 1.52; Si 1.89 -1.12 3.28; H 0.80 -1.85 3.99; H 2.30 0.01 4.15; N 3.15 -2.11 2.64; H 3.67 -2.88 3.02; Si 2.67 -1.74 0.99; H 2.16 -2.97 0.34; H 3.74 -1.13 0.16"}], "lowest_complexes_found": [{"what": "the products' complex", "enthalpy_over_the_free_reactants_at_298_K_kJ_mol": {"ωB97M-V": -100.5, "PW6B95-D3(BJ)": -101.0, "PBE0-D3(BJ)": -98.4, "r²SCAN-D4": -93.1, "range": "7.9 kJ/mol, 8% of their mean size", "signs": "agree"}, "entropy_at_298_K_J_mol_K": -207.1, "parting": ["Hf–N 2.41 Å, order 0.36", "H–N 2.84 Å, order 0.00"], "forming": ["Hf–N 2.03 Å, order 1.12", "H–N 1.02 Å, order 0.93"], "other_bonds_between_the_two": ["Hf–Si 2.97 Å, order 0.18", "N–Si 2.14 Å, order 0.45"], "charge_on_the_first_reactants_atoms_e": 0.4}, {"what": "the reactants' complex", "enthalpy_over_the_free_reactants_at_298_K_kJ_mol": {"ωB97M-V": -80.3, "PW6B95-D3(BJ)": -86.4, "PBE0-D3(BJ)": -77.4, "r²SCAN-D4": -72.3, "range": "14.1 kJ/mol, 18% of their mean size", "signs": "agree"}, "entropy_at_298_K_J_mol_K": -221.8, "parting": ["Hf–N 2.30 Å, order 0.45", "H–N 1.01 Å, order 0.90"], "forming": ["Hf–N 2.42 Å, order 0.35", "H–N 2.72 Å, order 0.00"], "other_bonds_between_the_two": ["Hf–Si 2.85 Å, order 0.20", "Hf–H 2.37 Å, order 0.17", "N–Si 1.96 Å, order 0.70"], "charge_on_the_first_reactants_atoms_e": 0.06}]}], "rates": {"°C": [100, 200, 300, 400], "log10_rate_constant_cm3_per_molecule_and_s": {"ωB97M-V": [-15.2, -15.3, -15.3, -15.2], "PW6B95-D3(BJ)": [-15.6, -15.6, -15.5, -15.5], "PBE0-D3(BJ)": [-14.3, -14.5, -14.7, -14.7], "r²SCAN-D4": [-14.5, -14.8, -14.8, -14.9], "range": [1.3, 1.1, 0.8, 0.8]}, "ωB97M-V_log10_chance_per_collision": [-5.6, -5.7, -5.8, -5.8], "ωB97M-V_limited_at_300_°C_by": "a saddle", "ωB97M-V_tunnelling_factor_at_the_highest_saddle": [1.0, 1.0, 1.0, 1.0]}, "doubts": ["Some of these results are doubtful; see the notes after them."], "notes_on_the_results": {"doubts": ["cyclo[NHSiH2NHSiH2] has an imaginary mode, of 164i cm⁻¹, which is counted as real. A lower structure may lie near.", "Its highest saddle lies below the free reactants in electronic energy, where transition-state theory overstates the rate. No barrier was sought on the way into the complex before it."]}, "run_times": ["search over shapes, conformers and spins, with the learned potential OrbMol-v2, 2 runs (37 atoms): 154 to 169 s each on 16 vCPUs (AMD EPYC, Intel Xeon).", "ωB97X-D3(BJ) relaxations and vibrations, and single points in four functionals, in PySCF (37 atoms): 4,979 s on 16 vCPUs (Intel Xeon).", "search over shapes, conformers and spins, with the learned potential OrbMol-v2, 2 runs (10 atoms): 25 to 28 s each on 4 vCPUs (AMD EPYC).", "ωB97X-D3(BJ) relaxations and vibrations, and single points in four functionals, in PySCF (10 atoms): 187 s on 8 vCPUs (AMD EPYC).", "ωB97X-D3(BJ) relaxations and vibrations, and single points in four functionals, in PySCF (37 atoms): 3,924 s on 32 vCPUs (AMD EPYC).", "ωB97X-D3(BJ) relaxations and vibrations, and single points in four functionals, in PySCF (10 atoms): 95 s on 4 vCPUs (AMD EPYC).", "search for a reaction's path, with the learned potential OrbMol-v2 (47 atoms): 3,413 s on 16 vCPUs (AMD EPYC).", "ωB97X-D3(BJ) saddle search and vibrations, and single points in four functionals, in PySCF (47 atoms): 19,764 s on 32 vCPUs (AMD EPYC).", "ωB97X-D3(BJ) relaxation of a complex, its vibrations, and single points in four functionals, in PySCF, 2 runs (47 atoms): 13,146 to 16,882 s each on 32 vCPUs (AMD EPYC, Intel Xeon).", "search for a reaction's path, with the learned potential OrbMol-v2 (47 atoms): 2,428 s on 32 vCPUs (AMD EPYC)."]}